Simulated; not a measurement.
{"series": "Adsorption of the fluoromethanes on bare monoclinic HfO₂(-111)", "what_changes": "the number of F", "about": "These values are gathered from the members' own records, and the series may have further members that aren't given here. A pair of members is compared in the methods that have both. The methods disagree on it if two put it in opposite orders, each by more than any stated margin, and it's otherwise too close to tell if one is within that margin. Signs are counted likewise. A percentage is null where the mean size is within the margin. Agreement between methods doesn't show that they're right.", "quantities": [{"quantity": "adsorption energy, in eV", "methods_and_checks": ["Plane-wave PAW DFT, with one adsorbate in a periodic slab's cell. A learned potential proposed the poses, r²SCAN+rVV10 relaxed the best, and the other functionals took its lowest structure, which they relaxed again on metals and left as it was elsewhere, so another form may be lower in them. Each value is for the lowest structure found in which the adsorbate stays whole, counted from the clean slab and the free adsorbate, and is negative for binding. A member that reacted in every start, or in effect in its lowest structure, is missing. Reactions weren't searched for and no barrier was calculated, so a member with no remark on a lower product may be only metastable too. Members can also differ in their cell, as each one's coverage shows, and unlike surfaces in their slab's thickness and in how fully they're ended."], "members": [{"member": "CH4", "note": "0.8 per nm²; H partly bonded to the surface's Hf at 2.59 Å", "r²SCAN+rVV10": -0.31, "rev-vdW-DF2": -0.22, "RPBE-D3": -0.22, "HSE06-D3": -0.31, "ωB97M-V": -0.31}, {"member": "CH3F", "note": "0.8 per nm²; F bonded to the surface's Hf at 2.31 Å; its class is unchecked against measurements", "r²SCAN+rVV10": -0.8, "rev-vdW-DF2": -0.64, "RPBE-D3": -0.51, "HSE06-D3": -0.7, "ωB97M-V": -0.81}, {"member": "CH2F2", "note": "0.8 per nm²; F bonded to the surface's Hf at 2.47 Å; its class is unchecked against measurements", "r²SCAN+rVV10": -0.88, "rev-vdW-DF2": -0.65, "RPBE-D3": -0.45, "HSE06-D3": -0.7, "ωB97M-V": -0.88}, {"member": "CHF3", "note": "0.8 per nm²; F bonded to the surface's Hf at 2.49 Å; its class is unchecked against measurements", "r²SCAN+rVV10": -0.76, "rev-vdW-DF2": -0.55, "RPBE-D3": -0.4, "HSE06-D3": -0.61, "ωB97M-V": -0.77}, {"member": "CF4", "note": "0.8 per nm²; F bonded to the surface's Hf at 2.62 Å; its class is unchecked against measurements", "r²SCAN+rVV10": -0.43, "rev-vdW-DF2": -0.26, "RPBE-D3": -0.12, "HSE06-D3": -0.28, "ωB97M-V": -0.42}], "agreement": {"margin": 0.05, "all methods": {"on_each_member's_sign": {"agree": 5, "disagree": 0}, "on_each_pair's_order": {"agree": 6, "disagree": 2, "too_close_to_tell": 2}}, "rev-vdW-DF2 against r²SCAN+rVV10": {"on_each_member's_sign": {"agree": 5, "disagree": 0}, "on_each_pair's_order": {"agree": 7, "disagree": 0, "too_close_to_tell": 3}, "mean_difference": 0.172, "mean_absolute_difference_as_percent_of_the_mean_size": 27.0, "mean_absolute_difference_in_changes_between_members_as_percent_of_their_mean_size": 21.9}, "RPBE-D3 against r²SCAN+rVV10": {"on_each_member's_sign": {"agree": 5, "disagree": 0}, "on_each_pair's_order": {"agree": 6, "disagree": 2, "too_close_to_tell": 2}, "mean_difference": 0.296, "mean_absolute_difference_as_percent_of_the_mean_size": 46.5, "mean_absolute_difference_in_changes_between_members_as_percent_of_their_mean_size": 49.7}, "HSE06-D3 against r²SCAN+rVV10": {"on_each_member's_sign": {"agree": 5, "disagree": 0}, "on_each_pair's_order": {"agree": 7, "disagree": 0, "too_close_to_tell": 3}, "mean_difference": 0.116, "mean_absolute_difference_as_percent_of_the_mean_size": 18.2, "mean_absolute_difference_in_changes_between_members_as_percent_of_their_mean_size": 27.2}, "ωB97M-V against r²SCAN+rVV10": {"on_each_member's_sign": {"agree": 5, "disagree": 0}, "on_each_pair's_order": {"agree": 9, "disagree": 0, "too_close_to_tell": 1}, "mean_difference": -0.002, "mean_absolute_difference_as_percent_of_the_mean_size": 0.9, "mean_absolute_difference_in_changes_between_members_as_percent_of_their_mean_size": 3.3}}}]}